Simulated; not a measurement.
{"material": "P6₃mc BeO(10-10) on Pnma Sr₂Sn(101)", "family": "junctions of semiconductors and insulators", "design": {"substrate": "Sr2Sn", "film": "BeO", "fit": 1}, "method": "One abrupt interface between two stoichiometric slabs in vacuum, at 0 K, with the film strained to the substrate. Indices are on the axes of each space group's standard setting. Each crystal was relaxed beforehand in r²SCAN+rVV10 in VASP. The learned potential PET-MAD ranked its faces and endings, and with D3 chose the arrangement, and but for magnetic metals and some other magnets set the film's thinning and inner displacements and each slab's far face, which DFT holds as they are. r²SCAN+rVV10 in our DFT code (PAW, 480 eV, dipole correction) relaxed up to 6 Å on each side of the interface, and the same atoms of each slab alone, for up to three pairs of endings. The values are those of the pair with the highest work of separation less the cost of its two cuts, which is the potential's less what the bare slabs gain in DFT. Band edges are those of the unstrained bulk crystals in HSE06, plus any spin–orbit shift from r²SCAN in VASP, lined up by the atoms' potentials in each slab's middle, and followed to the interface along any field there.", "check_against_measurements": {"summary": "The valence offsets were compared with published measurements on 103 pairs, whatever face was measured, and the conduction offsets on 40, many of them derived from measured gaps. They were 0.91 and 0.93 eV off (root mean square). Half of the valence offsets were within 0.38 eV, but 19 missed by over 1 eV, and the worst by 3.9 eV. Sorted afterwards, those with a face that is said to be made neutral by a partly filled plane, or with a warning of a field, did no better than predicting no change, and those with a gap of over 6 eV were about 1.2 eV off. The work and the dipole are unchecked. About a fifth of the library was added after this comparison: most of its magnets, ordered alloys and semimetals, every crystal of over 24 atoms, and those with Pr, Nd or a noble gas.", "properties": {"valence offset": {"bar": "missed, with a mean error in a change of 0.92 eV, against a bar of 0.35 and 1.76 for predicting no change", "least_change_taken_as_resolved": "0.95 eV"}, "conduction offset": {"bar": "missed, with a mean error in a change of 0.70 eV, against a bar of 0.35 and 1.42 for predicting no change", "least_change_taken_as_resolved": "0.95 eV"}}}, "warnings": ["Nothing tests how far the two crystals would react in time, or whether this interface could be grown. Other faces, endings or oxygen contents can give very different values."], "substrate": {"formula": "Sr2Sn", "space_group": "Pnma", "lattice_lengths_A": [8.388, 5.35, 10.078], "face": "(101)", "cells_in_the_ending": 1, "outer_planes_before_relaxing": "SrSn, Sr at 0.4 Å, Sr at 0.8 Å, Sn at 1.4 Å", "on_the_relaxed_bare_face": "each element's outermost atom lies at a depth of 0.0 Å for Sr and 0.3 Å for Sn", "hse06_gap_eV": 0.53, "r2scan_rvv10_gap_without_spin_orbit_coupling_eV": 0.47, "spin_orbit_coupling_included": true, "bare_ionisation_energy_eV": 3.12, "bare_electron_affinity_eV": 2.59}, "film": {"formula": "BeO", "space_group": "P6_3mc", "lattice_lengths_A": [2.689, 2.689, 4.366], "face": "(10-10)", "cells_in_the_ending": 1, "outer_planes_before_relaxing": "BeO, BeO at 0.8 Å, BeO at 2.3 Å", "on_the_relaxed_bare_face": "each element's outermost atom lies at a depth of 0.0 Å for O and 0.2 Å for Be", "note": "The lattice lengths are the unstrained crystal's, and the bare levels the strained film's.", "hse06_gap_eV": 9.59, "r2scan_rvv10_gap_without_spin_orbit_coupling_eV": 8.51, "spin_orbit_coupling_included": false, "bare_ionisation_energy_eV": 8.49, "bare_electron_affinity_eV": -1.11}, "fit": "6 cells of BeO(10-10) on 1 of Sr₂Sn(101), with [1-210] along [010], in 70.2 Å² and 216 atoms; the film is strained by +0.1% and −0.5% in the plane and +0.1% along its normal", "values": {"valence_offset_eV": -5.19, "conduction_offset_eV": 3.88, "work_of_separation_J_per_m2": 0.96, "shortest_distance_across_A": 2.57, "interface_dipole_eV": 0.18, "alignment": "straddling (type I), with the lower conduction edge in Sr₂Sn and the higher valence edge in Sr₂Sn"}, "standard_errors": {}, "definitions": {"valence_offset_eV": "The film's valence edge less the substrate's.", "conduction_offset_eV": "The film's conduction edge less the substrate's.", "work_of_separation_J_per_m2": "The energy to part the interface into two relaxed slabs, with the film still strained.", "shortest_distance_across_A": "The shortest distance between an atom of the substrate and one of the film.", "interface_dipole_eV": "How far joining raises the film's levels against the substrate's, from where a common vacuum level puts them."}, "search": ["the learned potential PET-MAD, with D3's dispersion, relaxed 32 placings of 2 pairs of endings, and has a work of separation of 1.22 J/m² for this one", "Sr₂Sn ends, before relaxing and in one cell of its face, in SrSn, Sr at 0.4 Å, Sr at 0.8 Å, Sn at 1.4 Å", "BeO ends, before relaxing and in one cell of its face, in BeO, BeO at 0.8 Å, BeO at 2.3 Å"], "other_endings": ["in the same DFT with Sr₂Sn ending in Sr, Sn at 0.4 Å, Sr at 1.0 Å, Sr₂ at 1.5 Å, which ranks 0.12 J/m² behind: valence offset −5.26 eV, conduction offset +3.81 eV, dipole +0.03 eV and work of separation 0.92 J/m², with a bare ionisation energy of 3.20 eV for Sr₂Sn and O–Sr nearest across (its joined cell's furthest atom, of Sr, moved 1.40 Å; less sure, for next to no gap in the joined cell, states deep in a bare slab's gap and a rearranged joined cell)"], "bonding": "shortest distance across 2.57 Å (O–Sr, the film's atom first); contacts within 1.17 times their covalent radii and 0.7 Å of both atoms' shortest: O–Sr 8.6 per nm² at 2.57–2.68 Å, Be–Sr 12.8 per nm² at 2.88–3.27 Å", "structure": {"cell_A": [[5.35, 0.0, 0.0], [0.0, 13.112, 0.0], [0.0, 0.0, 53.76]], "symbols": "Sn Sr Sr Sr Sn Sr Sr Sn Sr Sr Sr Sn Sn Sr Sr Sr Sn Sr Sr Sn Sr Sr Sr Sn Sn Sr Sr Sr Sn Sr Sr Sn Sr Sr Sr Sn Sn Sr Sr Sr Sn Sr Sr Sn Sr Sr Sr Sn Be O Be O Be O Be O Be O Be O Be O Be O Be O Be O Be O Be O Be O Be O Be O Be O Be O Be O Be O Be O Be O Be O Be O Be O Be O Be O Be O Be O Be O Be O Be O Be O Be O Be O Be O Be O Be O Be O Be O Be O Be O Be O Be O Be O Be O Be O Be O Be O Be O Be O Be O Be O Be O Be O Be O Be O Be O Be O Be O Be O Be O Be O Be O Be O Be O Be O Be O Be O Be O Be O Be O Be O Be O Be O Be O Be O Be O Be O Be O Be O Be O Be O Be O Be O", "substrate_atoms": 48, "positions_from_the_learned_potential_A": [[1.34, 12.68, 6.83], [4.02, 10.26, 6.59], [1.33, 2.89, 7.17], [4.01, 6.16, 7.25], [1.33, 7.88, 7.93], [4.01, 0.46, 8.38], [1.34, 10.78, 9.49], [4.01, 3.56, 9.62], [1.33, 5.46, 10.29], [4.01, 8.26, 10.78], [1.34, 1.38, 11.04], [4.01, 11.72, 11.2], [1.34, 7.37, 13.06], [4.01, 4.5, 13.16], [1.34, 10.83, 13.43], [4.01, 0.57, 13.87], [1.34, 2.47, 14.44], [4.01, 8.27, 14.82], [1.34, 5.45, 15.88], [4.01, 11.25, 16.27], [1.34, 0.04, 16.83], [4.01, 2.89, 17.27], [1.34, 9.22, 17.55], [4.01, 6.35, 17.65], [1.34, 2.0, 19.51], [4.01, 12.25, 19.6], [1.34, 5.46, 19.88], [4.01, 8.32, 20.32], [1.34, 10.21, 20.88], [4.01, 2.9, 21.27], [1.34, 0.08, 22.33], [4.01, 5.89, 22.71], [1.34, 7.78, 23.28], [4.01, 10.63, 23.72], [1.34, 3.85, 23.99], [4.01, 0.99, 24.09], [1.34, 9.87, 25.73], [4.02, 6.93, 26.12], [1.34, 0.24, 26.45], [4.01, 2.95, 27.0], [1.34, 4.84, 27.6], [4.01, 10.85, 27.35], [1.34, 8.03, 28.5], [4.02, 0.42, 29.16], [1.34, 2.23, 30.18], [4.02, 5.85, 30.26], [1.34, 11.3, 30.39], [4.02, 8.99, 29.95], [1.34, 7.04, 46.94], [1.34, 8.52, 47.17], [0.01, 9.07, 46.53], [0.01, 10.72, 46.47], [0.01, 6.91, 44.84], [0.01, 8.54, 44.88], [1.35, 9.07, 44.12], [1.35, 10.72, 44.11], [1.35, 6.9, 42.56], [1.35, 8.54, 42.56], [0.01, 9.08, 41.78], [0.01, 10.73, 41.78], [0.01, 6.9, 40.23], [0.01, 8.54, 40.23], [1.35, 9.08, 39.45], [1.35, 10.73, 39.45], [1.35, 6.9, 37.9], [1.35, 8.54, 37.9], [0.01, 9.08, 37.12], [0.01, 10.73, 37.12], [0.01, 6.91, 35.58], [0.01, 8.54, 35.54], [4.02, 9.1, 34.8], [4.02, 10.73, 34.79], [1.34, 6.92, 33.11], [1.35, 8.53, 33.09], [5.31, 9.17, 32.47], [0.03, 10.74, 32.5], [1.34, 2.66, 46.94], [1.34, 4.15, 47.17], [0.01, 4.69, 46.53], [0.01, 6.35, 46.47], [0.01, 2.54, 44.84], [0.01, 4.17, 44.88], [1.35, 4.7, 44.12], [1.35, 6.35, 44.11], [1.35, 2.53, 42.56], [1.35, 4.17, 42.56], [0.01, 4.71, 41.78], [0.01, 6.36, 41.78], [0.01, 2.53, 40.23], [0.01, 4.17, 40.23], [1.35, 4.71, 39.45], [1.35, 6.36, 39.45], [1.35, 2.53, 37.9], [1.35, 4.17, 37.9], [0.01, 4.71, 37.12], [0.01, 6.36, 37.12], [0.0, 2.5, 35.59], [0.01, 4.16, 35.56], [4.02, 4.73, 34.91], [4.02, 6.34, 34.78], [1.34, 2.49, 33.27], [1.34, 4.15, 33.27], [0.02, 4.85, 32.91], [5.34, 6.28, 32.45], [1.34, 11.41, 46.94], [1.34, 12.89, 47.17], [0.01, 0.32, 46.53], [0.01, 1.98, 46.47], [0.01, 11.28, 44.84], [0.01, 12.91, 44.88], [1.35, 0.33, 44.12], [1.35, 1.98, 44.11], [1.35, 11.27, 42.56], [1.35, 12.91, 42.56], [0.01, 0.34, 41.78], [0.01, 1.99, 41.78], [0.01, 11.27, 40.23], [0.01, 12.91, 40.23], [1.35, 0.34, 39.45], [1.35, 1.99, 39.45], [1.35, 11.27, 37.9], [1.35, 12.91, 37.9], [0.01, 0.34, 37.12], [0.01, 1.99, 37.12], [0.0, 11.24, 35.59], [0.01, 12.91, 35.55], [4.02, 0.34, 34.85], [4.02, 1.98, 34.78], [1.34, 11.22, 33.28], [1.34, 12.92, 33.17], [5.34, 0.47, 32.7], [0.03, 1.99, 32.48], [4.02, 7.04, 46.94], [4.02, 8.52, 47.17], [2.68, 9.07, 46.53], [2.68, 10.72, 46.47], [2.68, 6.91, 44.84], [2.68, 8.54, 44.88], [4.02, 9.07, 44.12], [4.02, 10.72, 44.11], [4.02, 6.9, 42.56], [4.02, 8.54, 42.56], [2.68, 9.08, 41.78], [2.68, 10.73, 41.78], [2.68, 6.9, 40.23], [2.68, 8.54, 40.23], [4.02, 9.08, 39.45], [4.02, 10.73, 39.45], [4.02, 6.9, 37.9], [4.02, 8.54, 37.9], [2.68, 9.08, 37.12], [2.68, 10.73, 37.12], [2.68, 6.91, 35.58], [2.68, 8.54, 35.54], [1.35, 9.08, 34.78], [1.34, 10.72, 34.81], [4.02, 6.92, 33.21], [4.02, 8.54, 33.23], [2.73, 9.17, 32.47], [2.66, 10.74, 32.51], [4.02, 2.66, 46.94], [4.02, 4.15, 47.17], [2.68, 4.69, 46.53], [2.68, 6.35, 46.47], [2.68, 2.54, 44.84], [2.68, 4.17, 44.88], [4.02, 4.7, 44.12], [4.02, 6.35, 44.11], [4.02, 2.53, 42.56], [4.02, 4.17, 42.56], [2.68, 4.71, 41.78], [2.68, 6.36, 41.78], [2.68, 2.53, 40.23], [2.68, 4.17, 40.23], [4.02, 4.71, 39.45], [4.02, 6.36, 39.45], [4.02, 2.53, 37.9], [4.02, 4.17, 37.9], [2.68, 4.71, 37.12], [2.68, 6.36, 37.12], [2.69, 2.5, 35.59], [2.68, 4.16, 35.56], [1.35, 4.75, 34.91], [1.35, 6.35, 34.76], [4.02, 2.5, 33.18], [4.02, 4.15, 33.23], [2.67, 4.85, 32.91], [2.7, 6.28, 32.45], [4.02, 11.41, 46.94], [4.02, 12.89, 47.17], [2.68, 0.32, 46.53], [2.68, 1.98, 46.47], [2.68, 11.28, 44.84], [2.68, 12.91, 44.88], [4.02, 0.33, 44.12], [4.02, 1.98, 44.11], [4.02, 11.27, 42.56], [4.02, 12.91, 42.56], [2.68, 0.34, 41.78], [2.68, 1.99, 41.78], [2.68, 11.27, 40.23], [2.68, 12.91, 40.23], [4.02, 0.34, 39.45], [4.02, 1.99, 39.45], [4.02, 11.27, 37.9], [4.02, 12.91, 37.9], [2.68, 0.34, 37.12], [2.68, 1.99, 37.12], [2.69, 11.24, 35.59], [2.68, 12.91, 35.55], [1.35, 0.34, 34.86], [1.34, 1.97, 34.81], [4.02, 11.24, 33.19], [4.02, 12.94, 33.22], [2.7, 0.47, 32.7], [2.66, 1.99, 32.48]], "relaxed_positions_A": [[1.34, 12.68, 6.83], [4.02, 10.26, 6.59], [1.33, 2.89, 7.17], [4.01, 6.16, 7.25], [1.33, 7.88, 7.93], [4.01, 0.46, 8.38], [1.34, 10.78, 9.49], [4.01, 3.56, 9.62], [1.33, 5.46, 10.29], [4.01, 8.26, 10.78], [1.34, 1.38, 11.04], [4.01, 11.72, 11.2], [1.34, 7.37, 13.06], [4.01, 4.5, 13.16], [1.34, 10.83, 13.43], [4.01, 0.57, 13.87], [1.34, 2.47, 14.44], [4.01, 8.27, 14.82], [1.34, 5.45, 15.88], [4.01, 11.25, 16.27], [1.34, 0.04, 16.83], [4.01, 2.89, 17.27], [1.34, 9.22, 17.55], [4.01, 6.35, 17.65], [1.34, 2.0, 19.51], [4.01, 12.25, 19.6], [1.34, 5.46, 19.88], [4.01, 8.32, 20.32], [1.34, 10.21, 20.88], [4.01, 2.9, 21.27], [1.34, 0.08, 22.33], [4.01, 5.89, 22.71], [1.34, 7.78, 23.28], [4.01, 10.63, 23.72], [1.34, 3.85, 23.99], [4.01, 0.99, 24.09], [1.34, 9.87, 25.77], [4.01, 6.89, 26.07], [1.34, 0.19, 26.28], [4.01, 2.87, 27.06], [1.34, 4.78, 27.57], [4.01, 10.89, 27.38], [1.34, 7.96, 28.49], [4.02, 0.4, 29.43], [1.34, 2.24, 30.13], [4.02, 5.74, 30.06], [1.34, 11.2, 30.27], [4.01, 8.9, 29.87], [1.34, 6.97, 46.85], [1.34, 8.46, 47.08], [0.0, 9.0, 46.44], [0.0, 10.66, 46.37], [0.0, 6.85, 44.75], [0.0, 8.47, 44.79], [1.34, 9.01, 44.03], [1.34, 10.66, 44.02], [1.34, 6.83, 42.47], [1.34, 8.48, 42.47], [0.0, 9.02, 41.69], [0.0, 10.66, 41.69], [0.0, 6.83, 40.14], [0.0, 8.48, 40.14], [1.34, 9.02, 39.36], [1.34, 10.66, 39.36], [1.34, 6.83, 37.81], [1.34, 8.48, 37.81], [0.0, 9.02, 37.03], [0.0, 10.66, 37.03], [0.01, 6.85, 35.46], [0.01, 8.48, 35.46], [4.02, 9.03, 34.68], [4.02, 10.67, 34.7], [1.34, 6.85, 32.96], [1.34, 8.46, 33.01], [5.3, 9.1, 32.33], [0.03, 10.67, 32.42], [1.34, 2.6, 46.85], [1.34, 4.08, 47.08], [0.0, 4.63, 46.44], [0.0, 6.29, 46.37], [0.0, 2.48, 44.75], [0.0, 4.1, 44.79], [1.34, 4.64, 44.03], [1.34, 6.29, 44.02], [1.34, 2.46, 42.47], [1.34, 4.11, 42.47], [0.0, 4.65, 41.69], [0.0, 6.29, 41.69], [0.0, 2.46, 40.14], [0.0, 4.11, 40.14], [1.34, 4.65, 39.36], [1.34, 6.29, 39.36], [1.34, 2.46, 37.81], [1.34, 4.11, 37.81], [0.0, 4.65, 37.03], [0.0, 6.29, 37.03], [-0.0, 2.43, 35.48], [0.0, 4.11, 35.49], [4.02, 4.66, 34.78], [4.02, 6.28, 34.69], [1.34, 2.41, 33.17], [1.34, 4.09, 33.18], [0.01, 4.75, 32.74], [5.34, 6.2, 32.35], [1.34, 11.34, 46.85], [1.34, 12.83, 47.08], [0.0, 0.26, 46.44], [0.0, 1.92, 46.37], [0.0, 11.22, 44.75], [0.0, 12.85, 44.79], [1.34, 0.27, 44.03], [1.34, 1.92, 44.02], [1.34, 11.2, 42.47], [1.34, 12.85, 42.47], [0.0, 0.28, 41.69], [0.0, 1.92, 41.69], [0.0, 11.2, 40.14], [0.0, 12.85, 40.14], [1.34, 0.28, 39.36], [1.34, 1.92, 39.36], [1.34, 11.2, 37.81], [1.34, 12.85, 37.81], [0.0, 0.28, 37.03], [0.0, 1.92, 37.03], [-0.0, 11.19, 35.47], [0.01, 12.85, 35.47], [4.02, 0.27, 34.71], [4.02, 1.93, 34.7], [1.34, 11.17, 33.16], [1.34, 12.87, 33.05], [5.31, 0.38, 32.44], [0.03, 1.94, 32.41], [4.02, 6.97, 46.85], [4.02, 8.46, 47.08], [2.68, 9.0, 46.44], [2.68, 10.66, 46.37], [2.68, 6.85, 44.75], [2.68, 8.47, 44.79], [4.02, 9.01, 44.03], [4.02, 10.66, 44.02], [4.02, 6.83, 42.47], [4.02, 8.48, 42.47], [2.68, 9.02, 41.69], [2.68, 10.66, 41.69], [2.68, 6.83, 40.14], [2.68, 8.48, 40.14], [4.02, 9.02, 39.36], [4.02, 10.66, 39.36], [4.02, 6.83, 37.81], [4.02, 8.48, 37.81], [2.68, 9.02, 37.03], [2.68, 10.66, 37.03], [2.68, 6.85, 35.46], [2.67, 8.48, 35.46], [1.34, 9.01, 34.64], [1.34, 10.66, 34.72], [4.02, 6.85, 33.07], [4.02, 8.47, 33.14], [2.73, 9.1, 32.33], [2.65, 10.67, 32.42], [4.02, 2.6, 46.85], [4.02, 4.08, 47.08], [2.68, 4.63, 46.44], [2.68, 6.29, 46.37], [2.68, 2.48, 44.75], [2.68, 4.1, 44.79], [4.02, 4.64, 44.03], [4.02, 6.29, 44.02], [4.02, 2.46, 42.47], [4.02, 4.11, 42.47], [2.68, 4.65, 41.69], [2.68, 6.29, 41.69], [2.68, 2.46, 40.14], [2.68, 4.11, 40.14], [4.02, 4.65, 39.36], [4.02, 6.29, 39.36], [4.02, 2.46, 37.81], [4.02, 4.11, 37.81], [2.68, 4.65, 37.03], [2.68, 6.29, 37.03], [2.69, 2.43, 35.48], [2.68, 4.11, 35.49], [1.34, 4.68, 34.79], [1.34, 6.29, 34.68], [4.02, 2.42, 33.07], [4.02, 4.09, 33.16], [2.67, 4.75, 32.74], [2.7, 6.2, 32.35], [4.02, 11.34, 46.85], [4.02, 12.83, 47.08], [2.68, 0.26, 46.44], [2.68, 1.92, 46.37], [2.68, 11.22, 44.75], [2.68, 12.85, 44.79], [4.02, 0.27, 44.03], [4.02, 1.92, 44.02], [4.02, 11.2, 42.47], [4.02, 12.85, 42.47], [2.68, 0.28, 41.69], [2.68, 1.92, 41.69], [2.68, 11.2, 40.14], [2.68, 12.85, 40.14], [4.02, 0.28, 39.36], [4.02, 1.92, 39.36], [4.02, 11.2, 37.81], [4.02, 12.85, 37.81], [2.68, 0.28, 37.03], [2.68, 1.92, 37.03], [2.69, 11.19, 35.47], [2.68, 12.85, 35.47], [1.34, 0.27, 34.69], [1.34, 1.91, 34.73], [4.02, 11.2, 33.05], [4.02, 12.87, 33.14], [2.72, 0.38, 32.44], [2.65, 1.94, 32.41]], "largest_force_eV_per_A": 0.056}, "run_times": ["structure search with the learned potential PET-MAD and D3 (216 atoms): 794 s on 16 vCPUs (AMD EPYC).", "r²SCAN+rVV10 potentials and edges of a bulk crystal in our DFT code, 2 runs (4 to 12 atoms): 3 to 5 s each on 16 vCPUs (AMD EPYC).", "HSE06 band edges of a bulk crystal in our DFT code, 2 runs (4 to 12 atoms): 4 to 15 s each on 16 vCPUs (AMD EPYC, Intel Xeon).", "r²SCAN+rVV10 relaxation of a slab in our DFT code, 5 runs (48 to 216 atoms): 72 to 1,133 s each on 16 vCPUs (AMD EPYC, Intel Xeon).", "r²SCAN+rVV10 single point of a slab in our DFT code, 5 runs (48 to 216 atoms): 27 to 267 s each on 16 vCPUs (AMD EPYC)."]}